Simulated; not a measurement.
{"formula": "Fr2KScCl6", "space_group": "Fm-3m", "property": "effective masses", "method": {"name": "r²SCAN+rVV10 without spin–orbit coupling or phonons, as the bare bands' conductivity masses, averaged over each edge's carriers at 300 K", "program": "The DFT code and BoltzTraP2 26.3.1"}, "notes": ["The distance to the next band is the least at one k-point, among the states within 0.1 eV of the edge.", "Spin–orbit coupling on its heavy atoms can change the masses markedly.", "Spin–orbit coupling splits a degenerate valence top, and in our tests on nine cubic crystals made the holes' density-of-states mass 1.8 times lighter.", "The remaining notes are on the crystal's structure and ground state.", "Nearly all the compounds of Fr from which the hull is built are copies of like elements' compounds, so a missing competing phase is likelier than usual.", "The gap of a halide in r²SCAN+rVV10 is typically 25 to 35% too narrow, by our tests."], "caution": "Some of these results are doubtful; see the notes after them.", "values": {"electron_mass_mₑ": 3.5, "electron_density_of_states_mass_mₑ": 9.2, "effective_density_of_conduction_states_at_300_K_per_cm3": 7.1e+20, "conduction_bottom_at": "X", "distance_to_the_next_conduction_band_eV": 0.0, "hole_mass_mₑ": 3.2, "hole_density_of_states_mass_mₑ": 11, "effective_density_of_valence_states_at_300_K_per_cm3": 9.5e+20, "valence_top_at": "Γ", "distance_to_the_next_valence_band_eV": 0.0}, "structure": {"cell": {"a": 10.854}, "sites": [["Fr", "8c", 0.25, 0.25, 0.25], ["K", "4a", 0, 0, 0], ["Sc", "4b", 0.5, 0.5, 0.5], ["Cl", "24e", 0.2714, 0, 0]], "relaxed_in": "r²SCAN+rVV10", "starting_structure": "a guess, made by putting other elements into another crystal's structure, with its cell estimated from like compounds, by learned potentials and a fit to DFT's volumes"}, "ground_state": {"method": "r²SCAN+rVV10", "program": "dft", "energy_above_hull_meV_per_atom": 0, "magnetic_order": "none"}, "notes_on_the_results": {"notes": ["Three bands meet at the valence top, to within 5 meV."], "on_the_method": {"known_error": "We have no test on bands as narrow as its electrons' and holes', whose masses depend strongly on the functional, and whose real carriers often hop as small polarons."}}, "run_times": {"this_property": ["r²SCAN+rVV10 single point with band energies, 3 runs (10 atoms, 3×3×3 k-mesh): from 15 s (bands at 3 k-points) to 17 s (bands at 16 k-points) on 4 vCPUs (Intel Xeon), summing to 47 s.", "r²SCAN+rVV10 single point with band energies, 4 runs (10 atoms, 3×3×3 k-mesh): from 13 s (bands at 66 k-points) to 37 s (bands at 320 k-points) on 16 vCPUs (Intel Xeon), summing to 1.7 min.", "BoltzTraP2, band interpolation and Boltzmann transport (10 atoms, 9 bands, 141 irreducible k-points): 11 s on 4 vCPUs (AMD EPYC).", "Together these used 31 vCPU-minutes."]}}